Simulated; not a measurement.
{"formula": "La3Pd2Pt2Ge4", "space_group": "Immm", "property": "plasma frequency and Fermi velocity", "method": {"name": "r²SCAN", "program": "The DFT code and BoltzTraP2 26.3.1", "known_error": "In our tests on 28 metals, its plasma frequencies missed the measured ones by 13% in the median and were mostly too high, most of all in the magnets Fe and FeSn, at 1.7 and 2.6 times the measured."}, "notes": ["BoltzTraP2 interpolated the bands from 1056 irreducible k-points. The sums over the Fermi surface are at 300 K, without spin–orbit coupling. The plasma frequency is Drude's, unscreened. All electrons are taken to have one mean free path λ, which isn't calculated. Correlations that make electrons heavier are left out."], "structure": {"cell": {"a": 4.311, "b": 4.377, "c": 24.941}, "sites": [["La", "2a", 0, 0, 0], ["La", "4j", 0.5, 0, 0.3527], ["Pd", "4i", 0, 0, 0.2488], ["Pt", "4j", 0.5, 0, 0.0975], ["Ge", "4i", 0, 0, 0.4494], ["Ge", "4j", 0.5, 0, 0.1972]], "relaxed_in": "r²SCAN", "starting_structure": "a guess, made by putting other elements into another crystal's structure, and relaxing or resizing it with learned potentials"}, "values": {"plasma_frequency_eV": 3.52, "rms_fermi_velocity_1e5_m_per_s": 4.08, "resistivity_times_mean_free_path_1e-16_ohm_m2": 17.4, "lowest_plasma_frequency_eV": 2.9, "highest_plasma_frequency_eV": 3.93, "resistivity_times_mean_free_path_along_best_axis_1e-16_ohm_m2": 13.6, "resistivity_times_mean_free_path_along_worst_axis_1e-16_ohm_m2": 28.4}, "ground_state": {"method": "r²SCAN", "program": "dft", "energy_above_hull_meV_per_atom": 0, "magnetic_order": "none"}, "notes_on_the_results": {"notes": ["The plasma frequency is 3.93 eV along a, 3.64 along b and 2.90 along c, with a root mean square of 3.52. On their own k-mesh, these sums have 0.61 states per eV and atom at the Fermi level.", "The resistivity times λ is 13.6 × 10⁻¹⁶ Ω m² along a, 15.7 along b and 28.4 along c, with a harmonic mean of 17.4."]}, "run_times": {"this_property": ["r²SCAN single point with band energies, 7 runs (11 atoms, 200 k-points): from 13 s (bands at 75 k-points) to 46 s (bands at 1,056 k-points) on 16 vCPUs (AMD EPYC), summing to 3.2 min.", "BoltzTraP2, band interpolation and Boltzmann transport, 4 runs (11 atoms, 7 bands): from 4 s (75 irreducible k-points) to 9 s (1,056 irreducible k-points) on 4 vCPUs (Intel Xeon), summing to 22 s.", "Together these used 53 vCPU-minutes."]}}